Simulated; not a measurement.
{"material": "Pm-3m NdZn(110) on P-62m SrAs(10-10)", "family": "metals on semiconductors and insulators", "design": {"substrate": "SrAs", "film": "NdZn", "fit": 1}, "method": "One abrupt interface between two stoichiometric slabs in vacuum, at 0 K, with the film strained to the substrate. Indices are on the axes of each space group's standard setting. Each crystal was relaxed beforehand in r²SCAN+rVV10 in VASP. The learned potential PET-MAD ranked its faces and endings, and with D3 chose the arrangement, and but for magnetic metals and some other magnets set the film's thinning and inner displacements and each slab's far face, which DFT holds as they are. r²SCAN+rVV10 in our DFT code (PAW, 480 eV, dipole correction) relaxed up to 6 Å on each side of the interface, and the same atoms of each slab alone, for up to three pairs of endings. The values are those of the pair with the highest work of separation less the cost of its two cuts, which is the potential's less what the bare slabs gain in DFT. Band edges are those of the unstrained bulk crystals in HSE06, plus any spin–orbit shift from r²SCAN in VASP, lined up by the atoms' potentials in each slab's middle, and followed to the interface along any field there.", "check_against_measurements": {"summary": "The barriers were compared with published measurements on 249 pairs, whatever face was measured and with a pair's two barriers related by its measured gap, and were 0.45 eV off for electrons and 0.53 for holes (root mean square), with the largest misses on wide gaps. Their differences between two substrates under one metal beat predicting none, though for electrons only narrowly without the gaps of over 5 eV, but those between two metals on one substrate didn't: they were 0.44 eV off against 0.38, though 70% of those measured at 0.2 eV or more had the right sign. The works were compared with those of 62 pairs, mostly from liquid drops on ceramics or glass and then raised by 28% (the median by which the solid metals' calculated surface energies exceed their liquids' measured surface tensions), and were 0.76 J/m² too high on average, most of all on nitrides, SiC and diamond, and their differences were worse than predicting none (1.04 against 0.54 J/m²). The dipole is unchecked. Where two metals' barriers were calculated to differ by 0.65 eV or more, the measured difference was typically a third of that, so a ranking of metals is the calculation's, and may not hold in real contacts. The 25 electron barriers that were calculated at 0.6 eV or less, with 1.5 eV or more for holes, were 0.5 eV too low on average. About a fifth of the library was added after this comparison: most of its magnets, ordered alloys and semimetals, every crystal of over 24 atoms, and those with Pr, Nd or a noble gas. Eleven electron barriers with those metals, seven of them Cr's, were then 0.77 eV off, or 0.43 without Cr on BN, which was 2.2 eV too low. Three more were stopped unfinished.", "properties": {"electron barrier": {"bar": "missed, with an error in a change of substrate of 0.63 eV, against a bar of 0.40 and 1.31 for predicting no change", "least_change_taken_as_resolved": "0.65 eV"}, "hole barrier": {"bar": "missed, with an error in a change of substrate of 0.80 eV, against a bar of 0.40 and 1.71 for predicting no change", "least_change_taken_as_resolved": "0.8 eV"}}, "failed": {"a barrier's change between two metals on one substrate": "an error of 0.44 eV, against a bar of 0.40 and 0.38 for predicting no change", "work of separation": "an error in a change of 1.04 J/m², against a bar of 0.45 and 0.54 for predicting no change"}}, "known_limit": "Against measurements of liquid metals on crystals with a gap, this method's works of separation did worse than predicting no change. They are those of ideal, clean faces, and can be many times the measured ones, above all on diamond, SiC and nitrides.", "warnings": ["The 4f electrons of Nd are held in the core, as for a trivalent atom, by pslibrary's PAW files with an added f projector that was set by agreement with VASP.", "Nothing tests how far the two crystals would react in time, or whether this interface could be grown. Other faces, endings or oxygen contents can give very different values."], "caution": "Some of these results are doubtful; see the notes after them.", "substrate": {"formula": "SrAs", "space_group": "P-62m", "lattice_lengths_A": [8.263, 8.263, 6.242], "face": "(10-10)", "cells_in_the_ending": 1, "outer_planes_before_relaxing": "SrAs₂, Sr at 0.3 Å, Sr₂As₂ at 2.5 Å", "on_the_relaxed_bare_face": "each element's outermost atom lies at a depth of 0.0 Å for Sr and 0.0 Å for As", "hse06_gap_eV": 0.57, "r2scan_rvv10_gap_without_spin_orbit_coupling_eV": 0.3, "spin_orbit_coupling_included": true, "bare_ionisation_energy_eV": 3.3, "bare_electron_affinity_eV": 2.73}, "film": {"formula": "NdZn", "space_group": "Pm-3m", "lattice_lengths_A": [3.652, 3.652, 3.652], "face": "(110)", "cells_in_the_ending": 1, "outer_planes_before_relaxing": "NdZn, NdZn at 2.6 Å", "on_the_relaxed_bare_face": "each element's outermost atom lies at a depth of 0.0 Å for Nd and 0.1 Å for Zn", "note": "The lattice lengths are the unstrained crystal's, and the bare levels the strained film's.", "bare_work_function_eV": 3.34}, "fit": "8 cells of NdZn(110) on 3 of SrAs(10-10), with [1-10] along [1-213], in 154.7 Å² and 224 atoms; the film is strained by +4.7% and −2.0% in the plane and −1.5% along its normal", "values": {"electron_barrier_eV": -0.01, "hole_barrier_eV": 0.58, "work_of_separation_J_per_m2": 1.45, "shortest_distance_across_A": 2.55, "interface_dipole_eV": 0.62}, "standard_errors": {"electron_barrier_eV": 0.2, "hole_barrier_eV": 0.2, "interface_dipole_eV": 0.2}, "definitions": {"electron_barrier_eV": "The substrate's conduction edge less the Fermi level.", "hole_barrier_eV": "The Fermi level less the substrate's valence edge.", "work_of_separation_J_per_m2": "The energy to part the interface into two relaxed slabs, with the film still strained.", "shortest_distance_across_A": "The shortest distance between an atom of the substrate and one of the film.", "interface_dipole_eV": "How far joining raises the film's levels against the substrate's, from where a common vacuum level puts them.", "standard_errors": "Rough allowances for tied endings, a field in a slab, charge in r²SCAN's bands or a semimetal's gap on the k-mesh. They aren't statistical, and leave out the method's own error."}, "search": ["the learned potential PET-MAD, with D3's dispersion, relaxed 32 placings, and has a work of separation of 1.46 J/m² for this one", "SrAs ends, before relaxing and in one cell of its face, in SrAs₂, Sr at 0.3 Å, Sr₂As₂ at 2.5 Å", "NdZn ends, before relaxing and in one cell of its face, in NdZn, NdZn at 2.6 Å", "the potential has no spin, and was given La in place of Nd"], "other_endings": [], "bonding": "shortest distance across 2.55 Å (Zn–As, the film's atom first); contacts within 1.17 times their covalent radii and 0.7 Å of both atoms' shortest: Zn–As 1.9 per nm² at 2.55–2.76 Å, Nd–As 6.5 per nm² at 2.94–3.30 Å, Zn–Sr 4.5 per nm² at 3.06–3.67 Å, Nd–Sr 2.6 per nm² at 3.22–3.54 Å", "structure": {"cell_A": [[6.242, 8.263, 0.0], [-12.484, 8.263, 0.0], [0.0, 0.0, 53.76]], "symbols": "Sr As As Sr Sr Sr As As Sr As As Sr Sr As As Sr Sr Sr As As Sr As As Sr Sr As As Sr Sr Sr As As Sr As As Sr Sr As As Sr Sr Sr As As Sr As As Sr Sr As As Sr Sr Sr As As Sr As As Sr Sr As As Sr Sr Sr As As Sr As As Sr Sr As As Sr Sr Sr As As Sr As As Sr Sr As As Sr Sr Sr As As Sr As As Sr Sr As As Sr Sr Sr As As Sr As As Sr Sr As As Sr Sr Sr As As Sr As As Sr Sr As As Sr Sr Sr As As Sr As As Sr Sr As As Sr Sr Sr As As Sr As As Sr Nd Zn Nd Zn Nd Zn Nd Zn Nd Zn Nd Zn Nd Zn Nd Zn Nd Zn Nd Zn Nd Zn Nd Zn Nd Zn Nd Zn Nd Zn Nd Zn Nd Zn Nd Zn Nd Zn Nd Zn Nd Zn Nd Zn Nd Zn Nd Zn Nd Zn Nd Zn Nd Zn Nd Zn Nd Zn Nd Zn Nd Zn Nd Zn Nd Zn Nd Zn Nd Zn Nd Zn Nd Zn Nd Zn Nd Zn Nd Zn", "substrate_atoms": 144, "positions_from_the_learned_potential_A": [[-3.12, 10.59, 7.12], [-7.5, 8.29, 7.21], [-11.24, 8.29, 7.22], [-6.24, 13.87, 7.35], [-6.25, 9.85, 9.56], [-9.36, 7.09, 9.5], [-1.86, 12.41, 9.41], [-4.38, 12.41, 9.41], [-6.24, 13.68, 11.72], [-1.28, 8.26, 11.88], [-4.97, 8.26, 11.88], [-3.12, 10.93, 12.04], [-9.36, 6.8, 14.11], [-1.28, 12.39, 14.27], [-4.97, 12.39, 14.27], [-6.24, 9.54, 14.43], [-6.24, 13.96, 16.65], [-3.12, 11.2, 16.65], [-1.88, 8.26, 16.65], [-4.37, 8.26, 16.65], [-6.24, 9.54, 18.87], [-1.28, 12.39, 19.04], [-4.97, 12.39, 19.04], [-9.36, 6.8, 19.19], [-3.12, 10.93, 21.27], [-7.52, 8.26, 21.42], [-11.21, 8.26, 21.42], [-6.24, 13.68, 21.59], [-6.24, 9.83, 23.81], [-9.36, 7.06, 23.81], [-1.88, 12.39, 23.81], [-4.37, 12.39, 23.81], [-6.24, 13.68, 26.03], [-1.28, 8.26, 26.19], [-4.97, 8.26, 26.19], [-3.12, 10.93, 26.35], [-9.36, 6.8, 28.42], [-1.28, 12.39, 28.58], [-4.97, 12.39, 28.58], [-6.24, 9.54, 28.74], [-6.29, 13.81, 31.08], [-3.07, 11.15, 30.9], [-1.83, 8.25, 30.96], [-4.37, 8.25, 30.98], [-6.37, 9.65, 33.07], [-1.31, 12.41, 33.5], [-4.67, 12.19, 33.28], [-9.46, 6.6, 33.27], [-9.36, 10.59, 7.12], [4.99, 8.29, 7.21], [1.25, 8.29, 7.22], [0.0, 5.6, 7.35], [-0.0, 1.59, 9.56], [3.12, 7.09, 9.5], [-8.11, 12.41, 9.41], [1.87, 4.14, 9.41], [0.0, 5.41, 11.72], [-7.52, 8.26, 11.88], [-11.21, 8.26, 11.88], [-9.36, 10.93, 12.04], [3.12, 6.8, 14.11], [-7.52, 12.39, 14.27], [1.28, 4.13, 14.27], [-0.0, 1.28, 14.43], [-0.0, 5.7, 16.65], [-9.36, 11.2, 16.65], [-8.12, 8.26, 16.65], [-10.61, 8.26, 16.65], [-0.0, 1.28, 18.87], [-7.52, 12.39, 19.04], [1.28, 4.13, 19.04], [3.12, 6.8, 19.19], [-9.36, 10.93, 21.27], [4.97, 8.26, 21.42], [1.28, 8.26, 21.42], [-0.0, 5.41, 21.59], [0.0, 1.57, 23.81], [3.12, 7.06, 23.81], [-8.12, 12.39, 23.81], [1.88, 4.13, 23.81], [-0.0, 5.41, 26.03], [-7.52, 8.26, 26.19], [-11.21, 8.26, 26.19], [-9.36, 10.93, 26.35], [3.12, 6.8, 28.42], [-7.52, 12.39, 28.58], [1.28, 4.13, 28.58], [-0.0, 1.28, 28.74], [0.04, 5.63, 31.07], [-9.4, 11.12, 30.83], [-8.13, 8.24, 30.94], [-10.65, 8.2, 30.9], [0.05, 1.32, 32.96], [-8.14, 12.44, 33.39], [1.73, 4.1, 33.52], [3.11, 7.03, 33.29], [-3.12, 2.33, 7.12], [-1.25, 8.29, 7.21], [-5.0, 8.29, 7.22], [-6.24, 5.6, 7.35], [-0.0, 9.85, 9.56], [-3.12, 7.09, 9.5], [-1.86, 4.14, 9.41], [-4.38, 4.14, 9.41], [-6.24, 5.41, 11.72], [4.97, 8.26, 11.88], [1.28, 8.26, 11.88], [-3.12, 2.66, 12.04], [-3.12, 6.8, 14.11], [-1.28, 4.13, 14.27], [-4.97, 4.13, 14.27], [0.0, 9.54, 14.43], [-6.24, 5.7, 16.65], [-3.12, 2.93, 16.65], [4.37, 8.26, 16.65], [1.88, 8.26, 16.65], [0.0, 9.54, 18.87], [-1.28, 4.13, 19.04], [-4.97, 4.13, 19.04], [-3.12, 6.8, 19.19], [-3.12, 2.66, 21.27], [-1.28, 8.26, 21.42], [-4.97, 8.26, 21.42], [-6.24, 5.41, 21.59], [-0.0, 9.83, 23.81], [-3.12, 7.06, 23.81], [-1.88, 4.13, 23.81], [-4.37, 4.13, 23.81], [-6.24, 5.41, 26.03], [4.97, 8.26, 26.19], [1.28, 8.26, 26.19], [-3.12, 2.66, 26.35], [-3.12, 6.8, 28.42], [-1.28, 4.13, 28.58], [-4.97, 4.13, 28.58], [-0.0, 9.54, 28.74], [-6.24, 5.69, 30.97], [-3.13, 2.98, 30.97], [4.4, 8.29, 30.88], [1.86, 8.33, 30.88], [0.08, 9.62, 33.1], [-1.39, 4.02, 33.42], [-4.98, 4.26, 33.44], [-3.02, 6.76, 33.37], [-0.15, 8.3, 46.64], [-0.15, 11.39, 46.37], [1.42, 10.36, 43.85], [-1.7, 9.33, 44.13], [-0.16, 8.29, 41.29], [-0.16, 11.39, 41.29], [1.26, 10.26, 38.65], [-2.18, 9.38, 38.39], [0.04, 8.24, 36.52], [-0.2, 11.3, 36.04], [-3.28, 4.17, 46.64], [-3.27, 7.26, 46.37], [-1.71, 6.23, 43.85], [-4.82, 5.2, 44.13], [-3.28, 4.16, 41.29], [-3.28, 7.26, 41.29], [-1.49, 6.21, 38.46], [-4.51, 5.11, 38.34], [-3.19, 3.55, 35.73], [-3.34, 7.57, 36.37], [-3.28, 10.36, 46.64], [-3.27, 13.46, 46.37], [-1.71, 12.43, 43.85], [-4.82, 11.4, 44.13], [-3.28, 10.36, 41.29], [-3.28, 13.45, 41.29], [-1.54, 12.46, 38.76], [-4.62, 11.23, 38.32], [-3.21, 10.7, 35.52], [-3.06, 13.65, 36.49], [-6.4, 6.23, 46.64], [-6.39, 9.33, 46.37], [-4.83, 8.29, 43.85], [-7.94, 7.26, 44.13], [-6.4, 6.22, 41.29], [-6.4, 9.32, 41.29], [-5.04, 8.18, 38.77], [-8.04, 7.26, 38.55], [-6.33, 6.1, 35.71], [-6.36, 9.29, 36.21], [-6.4, 12.43, 46.64], [-6.39, 15.52, 46.37], [-4.83, 14.49, 43.85], [-7.94, 13.46, 44.13], [-6.4, 12.42, 41.29], [-6.4, 15.52, 41.29], [-5.07, 14.26, 38.76], [-8.15, 13.63, 38.78], [-6.19, 13.06, 35.64], [5.65, 7.87, 35.71], [-9.52, 8.3, 46.64], [-9.51, 11.39, 46.37], [-7.95, 10.36, 43.85], [-11.06, 9.33, 44.13], [-9.52, 8.29, 41.29], [-9.52, 11.39, 41.29], [-7.98, 10.64, 38.44], [-11.01, 9.27, 38.9], [-9.88, 8.31, 36.44], [-8.62, 10.84, 35.33], [2.97, 6.23, 46.64], [2.97, 9.33, 46.37], [4.54, 8.29, 43.85], [1.42, 7.26, 44.13], [2.97, 6.22, 41.29], [2.97, 9.32, 41.29], [4.73, 8.46, 38.58], [1.85, 7.15, 38.68], [2.87, 5.53, 36.16], [3.09, 8.77, 36.07], [-0.15, 2.1, 46.64], [-0.15, 5.2, 46.37], [1.42, 4.16, 43.85], [-1.7, 3.13, 44.13], [-0.16, 2.09, 41.29], [-0.16, 5.19, 41.29], [1.17, 4.01, 38.9], [-1.97, 3.21, 38.61], [0.41, 2.75, 36.13], [-0.12, 5.73, 34.84]], "relaxed_positions_A": [[-3.12, 10.59, 7.12], [-7.5, 8.29, 7.21], [-11.24, 8.29, 7.22], [-6.24, 13.87, 7.35], [-6.25, 9.85, 9.56], [-9.36, 7.09, 9.5], [-1.86, 12.41, 9.41], [-4.38, 12.41, 9.41], [-6.24, 13.68, 11.72], [-1.28, 8.26, 11.88], [-4.97, 8.26, 11.88], [-3.12, 10.93, 12.04], [-9.36, 6.8, 14.11], [-1.28, 12.39, 14.27], [-4.97, 12.39, 14.27], [-6.24, 9.54, 14.43], [-6.24, 13.96, 16.65], [-3.12, 11.2, 16.65], [-1.88, 8.26, 16.65], [-4.37, 8.26, 16.65], [-6.24, 9.54, 18.87], [-1.28, 12.39, 19.04], [-4.97, 12.39, 19.04], [-9.36, 6.8, 19.19], [-3.12, 10.93, 21.27], [-7.52, 8.26, 21.42], [-11.21, 8.26, 21.42], [-6.24, 13.68, 21.59], [-6.24, 9.83, 23.81], [-9.36, 7.06, 23.81], [-1.88, 12.39, 23.81], [-4.37, 12.39, 23.81], [-6.24, 13.68, 26.03], [-1.28, 8.26, 26.19], [-4.97, 8.26, 26.19], [-3.12, 10.93, 26.35], [-9.36, 6.8, 28.42], [-1.28, 12.39, 28.58], [-4.97, 12.39, 28.58], [-6.24, 9.54, 28.74], [-6.28, 13.81, 31.11], [-3.07, 11.14, 30.92], [-1.82, 8.25, 30.94], [-4.38, 8.26, 30.96], [-6.37, 9.67, 33.07], [-1.34, 12.4, 33.48], [-4.62, 12.16, 33.35], [-9.47, 6.64, 33.29], [-9.36, 10.59, 7.12], [4.99, 8.29, 7.21], [1.25, 8.29, 7.22], [0.0, 5.6, 7.35], [-0.0, 1.59, 9.56], [3.12, 7.09, 9.5], [-8.11, 12.41, 9.41], [1.87, 4.14, 9.41], [0.0, 5.41, 11.72], [-7.52, 8.26, 11.88], [-11.21, 8.26, 11.88], [-9.36, 10.93, 12.04], [3.12, 6.8, 14.11], [-7.52, 12.39, 14.27], [1.28, 4.13, 14.27], [0.0, 1.28, 14.43], [0.0, 5.7, 16.65], [-9.36, 11.2, 16.65], [-8.12, 8.26, 16.65], [-10.61, 8.26, 16.65], [0.0, 1.28, 18.87], [-7.52, 12.39, 19.04], [1.28, 4.13, 19.04], [3.12, 6.8, 19.19], [-9.36, 10.93, 21.27], [4.97, 8.26, 21.42], [1.28, 8.26, 21.42], [0.0, 5.41, 21.59], [0.0, 1.57, 23.81], [3.12, 7.06, 23.81], [-8.12, 12.39, 23.81], [1.88, 4.13, 23.81], [0.0, 5.41, 26.03], [-7.52, 8.26, 26.19], [-11.21, 8.26, 26.19], [-9.36, 10.93, 26.35], [3.12, 6.8, 28.42], [-7.52, 12.39, 28.58], [1.28, 4.13, 28.58], [0.0, 1.28, 28.74], [0.05, 5.62, 31.11], [-9.4, 11.14, 30.87], [-8.13, 8.25, 30.92], [-10.66, 8.21, 30.89], [0.04, 1.3, 32.98], [-8.13, 12.47, 33.47], [1.74, 4.05, 33.58], [3.12, 7.06, 33.31], [-3.12, 2.33, 7.12], [-1.25, 8.29, 7.21], [-5.0, 8.29, 7.22], [-6.24, 5.6, 7.35], [-0.0, 9.85, 9.56], [-3.12, 7.09, 9.5], [-1.86, 4.14, 9.41], [-4.38, 4.14, 9.41], [-6.24, 5.41, 11.72], [4.97, 8.26, 11.88], [1.28, 8.26, 11.88], [-3.12, 2.66, 12.04], [-3.12, 6.8, 14.11], [-1.28, 4.13, 14.27], [-4.97, 4.13, 14.27], [0.0, 9.54, 14.43], [-6.24, 5.7, 16.65], [-3.12, 2.93, 16.65], [4.37, 8.26, 16.65], [1.88, 8.26, 16.65], [0.0, 9.54, 18.87], [-1.28, 4.13, 19.04], [-4.97, 4.13, 19.04], [-3.12, 6.8, 19.19], [-3.12, 2.66, 21.27], [-1.28, 8.26, 21.42], [-4.97, 8.26, 21.42], [-6.24, 5.41, 21.59], [0.0, 9.83, 23.81], [-3.12, 7.06, 23.81], [-1.88, 4.13, 23.81], [-4.37, 4.13, 23.81], [-6.24, 5.41, 26.03], [4.97, 8.26, 26.19], [1.28, 8.26, 26.19], [-3.12, 2.66, 26.35], [-3.12, 6.8, 28.42], [-1.28, 4.13, 28.58], [-4.97, 4.13, 28.58], [0.0, 9.54, 28.74], [-6.26, 5.71, 30.96], [-3.14, 2.98, 31.0], [4.4, 8.28, 30.88], [1.86, 8.32, 30.88], [0.08, 9.62, 33.14], [-1.42, 3.98, 33.5], [-5.02, 4.32, 33.42], [-3.0, 6.74, 33.32], [-0.18, 8.3, 46.45], [-0.17, 11.4, 46.19], [1.39, 10.37, 43.66], [-1.72, 9.34, 43.95], [-0.18, 8.3, 41.11], [-0.18, 11.4, 41.11], [1.37, 10.42, 38.56], [-2.1, 9.35, 38.38], [-0.06, 8.22, 36.39], [-0.28, 11.25, 36.05], [-3.3, 4.17, 46.45], [-3.29, 7.27, 46.19], [-1.73, 6.24, 43.66], [-4.84, 5.21, 43.95], [-3.3, 4.17, 41.11], [-3.3, 7.27, 41.11], [-1.72, 6.17, 38.43], [-4.71, 5.25, 38.37], [-3.3, 3.65, 35.74], [-3.28, 7.53, 36.27], [-3.3, 10.37, 46.45], [-3.29, 13.47, 46.19], [-1.73, 12.43, 43.66], [-4.84, 11.4, 43.95], [-3.3, 10.36, 41.11], [-3.3, 13.46, 41.11], [-1.61, 12.41, 38.61], [-4.67, 11.44, 38.35], [-3.21, 10.64, 35.54], [-3.05, 13.61, 36.36], [-6.42, 6.24, 46.45], [-6.41, 9.34, 46.19], [-4.85, 8.3, 43.66], [-7.97, 7.27, 43.95], [-6.42, 6.23, 41.11], [-6.42, 9.33, 41.11], [-5.0, 8.35, 38.55], [-7.88, 7.23, 38.4], [-6.33, 6.04, 35.7], [-6.72, 9.13, 36.11], [-6.42, 12.44, 46.45], [-6.41, 15.53, 46.19], [-4.85, 14.5, 43.66], [-7.97, 13.47, 43.95], [-6.42, 12.43, 41.11], [-6.42, 15.53, 41.11], [-4.89, 14.49, 38.66], [-7.92, 13.55, 38.63], [-6.18, 12.96, 35.73], [5.75, 7.77, 35.76], [-9.54, 8.3, 46.45], [-9.53, 11.4, 46.19], [-7.97, 10.37, 43.66], [-11.09, 9.34, 43.95], [-9.54, 8.3, 41.11], [-9.54, 11.4, 41.11], [-8.04, 10.58, 38.4], [-11.15, 9.44, 38.71], [-9.81, 8.28, 36.38], [-8.72, 10.88, 35.37], [2.94, 6.24, 46.45], [2.95, 9.34, 46.19], [4.51, 8.3, 43.66], [1.4, 7.27, 43.95], [2.94, 6.23, 41.11], [2.94, 9.33, 41.11], [4.58, 8.37, 38.49], [1.65, 7.31, 38.61], [2.83, 5.58, 36.15], [2.98, 8.87, 36.06], [-0.18, 2.11, 46.45], [-0.17, 5.2, 46.19], [1.39, 4.17, 43.66], [-1.72, 3.14, 43.95], [-0.18, 2.1, 41.11], [-0.18, 5.2, 41.11], [1.28, 4.24, 38.79], [-1.81, 3.14, 38.49], [0.27, 2.66, 36.09], [-0.09, 5.72, 34.8]], "largest_force_eV_per_A": 0.067}, "notes_on_the_results": {"warnings": ["Alone, the slab of SrAs has states deep in its gap, as a face that isn't fully reconstructed does. Its bare levels, the dipole and the work may therefore be far from a real surface's, and so may the line-up where the crystals hardly bond.", "The Fermi level has reached r²SCAN's own conduction band, whose carriers hold it back, so the barriers are less sure. The edges are read just behind the relaxed atoms.", "A negative barrier's size isn't reliable, since the edges were corrected after the charge had settled, and the k-mesh misses the band's extremum. It means that there is little or no barrier, and that the other is about the gap.", "The joined cell has rearranged, moving an atom of Zn in NdZn by 1.3 Å, and another search could end elsewhere."]}, "run_times": ["structure search with the learned potential PET-MAD and D3 (224 atoms): 326 s on 16 vCPUs (AMD EPYC).", "r²SCAN+rVV10 potentials and edges of a bulk crystal in our DFT code (12 atoms): 8 s on 16 vCPUs (AMD EPYC).", "HSE06 band edges of a bulk crystal in our DFT code (12 atoms): 22 s on 16 vCPUs (AMD EPYC).", "r²SCAN+rVV10 relaxation of a slab in our DFT code, 4 runs (80 to 224 atoms): 326 to 3,817 s each on 16 vCPUs (AMD EPYC, Intel Xeon).", "r²SCAN+rVV10 single point of a slab in our DFT code (224 atoms): 682 s on 60 vCPUs (Intel Xeon).", "r²SCAN+rVV10 single point of a slab in our DFT code, 2 runs (80 to 144 atoms): 108 to 457 s each on 16 vCPUs (Intel Xeon)."]}